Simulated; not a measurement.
{"formula": "Y3Ir2Cu2Si4", "space_group": "Immm", "property": "Bader charges", "method": {"name": "r²SCAN, with Bader's analysis of the density", "program": "our DFT code", "known_error": "In our tests on over 100 crystals, our DFT code's and VASP's mean charges of an element differed by 0.01 e in the median, and by about 0.3 e at most, in perchlorates, where our DFT code's match a calculation with all the electrons."}, "notes": ["Sites are numbered by element in the order of the structure's list, and are given only where an element's atoms differ by 0.05 e or more.", "A Bader charge is not an oxidation state: in a salt it's usually smaller, and in an alloy it also counts how the atoms share the space.", "Our own script averages the atoms' charges, and gives any maximum of the density on a bond between two like atoms of a non-metal or metalloid to those atoms.", "Electrons between the atoms, as in an electride, count as an atom's unless the density has a maximum there.", "The values leave out spin–orbit coupling."], "structure": {"cell": {"a": 4.038, "b": 4.058, "c": 23.638}, "sites": [["Y", "2a", 0, 0, 0], ["Y", "4j", 0.5, 0, 0.3539], ["Ir", "4i", 0, 0, 0.2498], ["Cu", "4j", 0.5, 0, 0.0964], ["Si", "4i", 0, 0, 0.4498], ["Si", "4j", 0.5, 0, 0.1949]], "relaxed_in": "r²SCAN", "starting_structure": "a guess, made by putting other elements into another crystal's structure, and relaxing or resizing it with learned potentials"}, "values": {"mean_charges_e": {"Y": 1.75, "Ir": -1.61, "Cu": -0.87, "Si": -0.07}, "charges_of_unlike_sites_e": {"Si1": -0.88, "Si2": 0.74}, "mean_basin_volumes_Å3": {"Y": 15.2, "Ir": 21.4, "Cu": 18.6, "Si": 17.0}}, "ground_state": {"method": "r²SCAN", "program": "our DFT code", "energy_above_hull_meV_per_atom": 0, "magnetic_order": "none"}, "run_times": {"this_property": ["Our DFT code, r²SCAN single point with Bader charges (11 atoms, 560 k-points): 23 s on 16 vCPUs (AMD EPYC)."]}}